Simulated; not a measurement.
{"reaction": "Rh(hfac)(CO)2 + SiHCl3 → Rh(SiCl3)(CO)2 + Hhfac", "what": "Silylation in the gas: the SiCl3 of SiHCl3 takes the place of hfac on Rh, and that leaves with its H.", "abbreviations": {"Hhfac": "hexafluoroacetylacetone (enol), C5H2O2F6", "hfac": "hexafluoroacetylacetonate, C5HO2F6"}, "about": "One reaction of two uncharged molecules in the gas. The first is a precursor for atomic layer or chemical vapour deposition, a fragment of one or the product of its earlier exchanges, and the other a co-reactant, etchant, by-product or radical that it may meet. Such reactions run where doses overlap, and are only analogues of those on a surface. The reaction was listed by rule, so the same pair may react faster in another way, and its molecules may never have been made. Each is taken as a monomer, though some, such as BH3 and many of Al's, dimerise. Formulas show which atoms are joined, and no multiple bonds.", "method": {"program": "PySCF 2.15.1, in Gaussian basis sets with density fitting. Elements beyond Kr have scalar-relativistic core potentials, and lighter ones no relativity.", "search": "The learned potential OrbMol-v2 searched each molecule's shapes, conformers and spins. It sought the path from random guesses with the bonds half made, and by drawing the free molecules together, and followed each saddle down on both sides. Isomers of one complex are taken to interconvert freely.", "structures": "The lowest few forms of each molecule and the lowest path's saddles were relaxed in ωB97X-D3(BJ), in def2-TZVP with def2-SVP on C and H. So were that path's intermediates, and the reactants' complex and the deepest one where the potential binds them by over 34 kJ/mol, in one whole spin. That functional also gave the harmonic vibrations (by finite differences), the dipoles, the Mayer bond orders and the Hirshfeld charges, whose free atoms are spherical, spin-restricted Hartree–Fock ones.", "energies": "Single points on those structures in def2-TZVPD, with no counterpoise correction. ωB97M-V is the main method, and each molecule has the spin that is lowest in it. Open shells are unrestricted, and so is a singlet saddle, pair's complex or molecule with a partly filled d shell, where ωB97X-D3(BJ) finds that lower. Those states were tested for stability only in that functional, from which the others start. The d⁰ molecules of Cr, Ru and Os were tested too, unless a doubt says otherwise, but are taken as open shells only where all four functionals prefer that by 8 kJ/mol or more, since exact exchange favours it. Other singlet molecules are restricted and untested. r²SCAN has no exact exchange, and usually puts barriers too low. Spin–orbit coupling is left out, but for the levels of free O, OH and halogen atoms, which are from separate first-order PBE0 runs in our DFT code.", "thermal_terms": "Ideal gases at 1 bar, of rigid rotors with unscaled harmonic vibrations, each in one conformer. The entropy of modes under about 100 cm⁻¹ is damped by Grimme's formula. All the methods share these terms.", "rates": "Transition-state theory from the free reactants over each saddle, with Eckart's tunnelling. That is in series with their meeting, as hard spheres 5 Å across, and with the products' parting, by detailed balance with such a meeting (or for a single product, with its falling apart at kT/h). They're forward rates, in the limit of high pressure, with any complex in a steady state. An error of 10 kJ/mol changes one eightfold at 300 °C. The shared entropies' error can be tenfold too, and isn't in the spread."}, "known_errors": ["Against measurements on small molecules, ωB97M-V missed three of our five marks. Its reaction enthalpies are off by 7 kJ/mol on average (8%) in 27 cases with no transition metal, which passed, and by 20 (24%) in 14 with one, which missed. Its 16 rates of abstraction are off threefold on average, which passed. Its 12 other rates are off twentyfold, and their changes between like cases by 106%, which missed. The worst are its only two of transition metals: Ti(NMe2)4 with NH3 is ten million times too slow, for no known reason, and Fe(CO)4 with H2, which changes spin, 20,000 times too fast. Its 20 activation energies are off by 7 kJ/mol (42%), which missed. In that order CCSD(T), which lacks that Ti case, is off by 6%, 16%, elevenfold, eightfold and 21%. Four more cases have no calculated rate. Nearly all the rates are of silanes and germanes, and none is of Mo, W, Ru, Rh or Ir, nor of an exchange between centres, a silylation, an addition to an oxo or a transfer of O.", "In 47 random cases with a rate, most of them small, a separate search from other random starts gave one over ten times higher in 1 (2%), by 300,000 times, and over ten times lower in 2.", "DFT refines only the potential's lowest saddle for a stage, unless that fails. "], "molecules": {"Rh(hfac)(CO)2": {"spin": "singlet", "reacting_bonds": ["Rh–O 2.05 Å, order 0.37; summed over that group's 2 donor atoms, 0.74"], "charges_e": ["Rh +0.25"], "dipole_D": 1.22, "symmetry_number": 2}, "SiHCl3": {"spin": "singlet", "reacting_bonds": ["H–Si 1.47 Å, order 0.94"], "dipole_D": 0.83, "symmetry_number": 3}, "Rh(SiCl3)(CO)2": {"spin": "singlet", "reacting_bonds": ["Rh–Si 2.24 Å, order 0.88"], "charges_e": ["Rh +0.06"], "dipole_D": 1.31, "symmetry_number": 1}, "Hhfac": {"spin": "singlet", "reacting_bonds": ["H–O 0.99 Å, order 0.88"], "dipole_D": 0.63, "symmetry_number": 1}}, "reaction_enthalpy_at_298_K_kJ_mol": {"ωB97M-V": 91.4, "PW6B95-D3(BJ)": 87.6, "PBE0-D3(BJ)": 83.9, "r²SCAN-D4": 102.8, "range": "18.9 kJ/mol, 21% of their mean size", "signs": "agree"}, "of_which_zero_point_kJ_mol": 3.3, "reaction_entropy_at_298_K_J_mol_K": 34.1, "ωB97M-V_reaction_free_energy_at_1_bar_kJ_mol": {"100 °C": 79.0, "200 °C": 75.9, "300 °C": 72.9, "400 °C": 69.9}, "paths": [{"whole_spin": "singlet", "tries": 128, "path": "The lowest found. A lower one may exist.", "stages": [{"saddle_between": "the reactants' complex and an intermediate that of the reacting bonds has only the old Rh–O and the new Rh–Si, by descents on the potential, whose saddle is like this one", "imaginary_mode_cm-1": "128i", "enthalpy_over_the_free_reactants_at_298_K_kJ_mol": {"ωB97M-V": 56.1, "PW6B95-D3(BJ)": 61.7, "PBE0-D3(BJ)": 54.2, "r²SCAN-D4": 49.6, "range": "12.1 kJ/mol, 22% of their mean size", "signs": "agree"}, "of_which_zero_point_kJ_mol": -0.5, "entropy_at_298_K_J_mol_K": -177.4, "parting": ["Rh–O 2.04 Å, order 0.39; summed over that group's 2 donor atoms, 0.70", "H–Si 1.58 Å, order 0.61"], "forming": ["Rh–Si 2.54 Å, order 0.51", "H–O 2.61 Å, order 0.00"], "other_bonds_between_the_two": ["Rh–H 1.81 Å, order 0.36"], "charge_on_the_first_reactants_atoms_e": 0.07, "structure_Å": "Rh 0.00 0.00 0.00; C 0.56 0.24 -1.78; O 0.94 0.36 -2.84; C 0.17 1.86 0.33; O 0.20 2.97 0.54; O 1.28 -1.81 0.18; C 1.29 -2.53 1.20; C 0.57 -2.36 2.40; H 0.69 -3.11 3.18; C -0.23 -1.26 2.68; O -0.53 -0.26 1.96; C -0.89 -1.15 4.07; F -2.23 -1.08 3.94; F -0.47 -0.04 4.69; F -0.61 -2.20 4.86; C 2.26 -3.74 1.09; F 1.94 -4.48 0.02; F 2.22 -4.53 2.17; F 3.52 -3.30 0.94; Cl -3.17 1.07 0.71; Si -2.45 -0.33 -0.58; H -1.21 -1.28 -0.39; Cl -3.78 -1.87 -0.46; Cl -2.57 0.38 -2.49"}, {"saddle_between": "an intermediate that of the reacting bonds has only the old Rh–O and the new Rh–Si and the products' complex, by descents on the potential, whose saddle is like this one", "imaginary_mode_cm-1": "85i", "enthalpy_over_the_free_reactants_at_298_K_kJ_mol": {"ωB97M-V": 85.5, "PW6B95-D3(BJ)": 94.2, "PBE0-D3(BJ)": 84.7, "r²SCAN-D4": 81.7, "range": "12.5 kJ/mol, 14% of their mean size", "signs": "agree"}, "of_which_zero_point_kJ_mol": -5.6, "entropy_at_298_K_J_mol_K": -162.6, "parting": ["Rh–O 2.02 Å, order 0.36; summed over that group's 2 donor atoms, 0.44", "H–Si 2.57 Å, order 0.05"], "forming": ["Rh–Si 2.30 Å, order 0.91", "H–O 1.80 Å, order 0.05"], "other_bonds_between_the_two": ["Rh–H 1.50 Å, order 0.83"], "charge_on_the_first_reactants_atoms_e": 0.07, "structure_Å": "Rh 0.00 0.00 0.00; C 1.39 0.99 1.29; O 2.02 1.65 1.95; C -0.99 -0.86 1.33; O -1.60 -1.35 2.15; O 1.03 0.75 -1.57; C 1.09 1.80 -2.30; C 0.48 3.03 -2.20; H 0.73 3.75 -2.98; C -0.44 3.48 -1.20; O -0.90 2.89 -0.22; C -0.91 4.95 -1.40; F 0.15 5.79 -1.37; F -1.51 5.10 -2.60; F -1.77 5.33 -0.46; C 2.05 1.56 -3.48; F 3.28 1.26 -3.02; F 1.62 0.52 -4.22; F 2.17 2.62 -4.30; Cl -0.50 -2.34 -2.43; Si -1.51 -0.79 -1.55; H -1.00 1.12 0.09; Cl -1.99 0.57 -2.98; Cl -3.28 -1.53 -0.85"}], "lowest_complexes_found": [{"what": "an intermediate that of the reacting bonds has only the old Rh–O and the new Rh–Si", "enthalpy_over_the_free_reactants_at_298_K_kJ_mol": {"ωB97M-V": -12.6, "PW6B95-D3(BJ)": 4.8, "PBE0-D3(BJ)": -4.0, "r²SCAN-D4": -12.2, "range": "17.4 kJ/mol, 207% of their mean size", "signs": "differ"}, "entropy_at_298_K_J_mol_K": -158.4, "parting": ["Rh–O 2.05 Å, order 0.40; summed over that group's 2 donor atoms, 0.70", "H–Si 2.49 Å, order 0.06"], "forming": ["Rh–Si 2.29 Å, order 0.96", "H–O 2.56 Å, order 0.00"], "other_bonds_between_the_two": ["Rh–H 1.55 Å, order 0.88"], "charge_on_the_first_reactants_atoms_e": 0.17}]}], "rates": {"°C": [100, 200, 300, 400], "log10_rate_constant_cm3_per_molecule_and_s": {"ωB97M-V": [-27.0, -24.4, -22.7, -21.5], "PW6B95-D3(BJ)": [-28.3, -25.4, -23.5, -22.2], "PBE0-D3(BJ)": [-26.9, -24.4, -22.7, -21.5], "r²SCAN-D4": [-26.5, -24.0, -22.4, -21.2], "range": [1.8, 1.4, 1.1, 1.0]}, "ωB97M-V_log10_chance_per_collision": [-17.4, -14.8, -13.2, -12.0], "ωB97M-V_limited_at_300_°C_by": "a saddle", "ωB97M-V_tunnelling_factor_at_the_highest_saddle": [1.0, 1.0, 1.0, 1.0]}, "notes_on_the_results": {"doubts": ["In the product an atom bridges the metal and a Si (Si–Cl 2.17 Å, order 0.88), which its formula doesn't show."]}, "run_times": ["search over shapes, conformers and spins, with the learned potential OrbMol-v2, 4 runs (5 to 19 atoms): 15 to 76 s each on 4 vCPUs (AMD EPYC, Intel Xeon).", "ωB97X-D3(BJ) relaxations and vibrations, and single points in four functionals, in PySCF (19 atoms): 2,607 s on 32 vCPUs (Intel Xeon).", "ωB97X-D3(BJ) relaxations and vibrations, and single points in four functionals, in PySCF, 2 runs (5 to 9 atoms): 83 to 1,659 s each on 8 vCPUs (AMD EPYC, Intel Xeon).", "ωB97X-D3(BJ) relaxations and vibrations, and single points in four functionals, in PySCF (15 atoms): 933 s on 16 vCPUs (Intel Xeon).", "search for a reaction's path, with the learned potential OrbMol-v2, 2 runs (24 atoms): 922 to 1,222 s each on 16 vCPUs (AMD EPYC).", "ωB97X-D3(BJ) saddle search and vibrations, and single points in four functionals, in PySCF, 2 runs (24 atoms): 5,977 to 9,568 s each on 32 vCPUs (AMD EPYC).", "ωB97X-D3(BJ) relaxation of a complex, its vibrations, and single points in four functionals, in PySCF (24 atoms): 8,696 s on 32 vCPUs (AMD EPYC)."]}